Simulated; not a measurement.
{"subject": "Segregation of Ti to the Σ5 (310)[001] symmetric tilt boundary of Rh (fcc)", "series": ["Guests at the Σ5 (310)[001] symmetric tilt boundary of Rh (fcc), in which the guest changes", "Ti at the grain boundaries of Rh (fcc), in which the boundary changes", "Ti at the Σ5 (310)[001] symmetric tilt boundary of fcc metals, in which the host changes"], "method": "Plane-wave PAW r²SCAN, at a cutoff of 450 eV, with no spin–orbit coupling, zero-point energy or entropy. The periodic cell has 152 sites and one guest for every 0.91 nm² of the boundary, 9.7 Å from its images. Its size is fixed, and its second boundary, whose atoms are held, is 11.8 Å away. The learned potential PET-MAD proposed forms at the boundary from 21 starts. r²SCAN relaxed 6 of those forms, mostly the likeliest to be lowest. The perfect crystal, in a cell of 108 sites, was searched likewise. The starts had the guest both on sites and in holes, and an atom that it replaces goes to the perfect crystal. A guest beside a vacancy wasn't tried, and a large one may lie lower there. Relaxations ran to 0.015 eV/Å, looser than the program's default, on 4 k-points with a Gaussian smearing of 0.25 eV. Each energy is a single point on 28 k-points, at a smearing of 0.15 eV, with a search for lower electronic states, extrapolated to no smearing. In those the program solves a few k-points and interpolates to the rest, which isn't its default, and the search's trials take a coarser mesh. The other cells' meshes are about as dense. The other methods are such single points on r²SCAN's lowest structures, scaled to their own volume of Rh: PBEsol (360 eV, lengths × 0.9943) and RPBE (360 eV, lengths × 1.0142). Neighbours are an element's atoms up to 1.25 times as far as its nearest. A segregation energy is a form's energy less that of the guest's lowest form in the perfect crystal, so a negative one means that the boundary binds it. Whether the guest would dissolve or precipitate isn't tested.", "known_errors": "In our tests on 14 cases in metals, twice the area moved the lowest segregation energy by 0.04 eV on average (6% of the mean size, and at most 0.20 eV), and the change in the work of separation by 0.05 eV on average (5% of the mean size, and at most 0.39 eV). Harder searches on other potentials found a form over 0.05 eV lower, in the bulk or at the boundary, in none of 40 random cases, and on the faces in 1 of 40.", "lab_check": "This sort missed its lab check, of segregation energies in metals. Differences between guests' enthalpies in one metal were off by 0.43 eV, or 139% of their measured size. The median of three of our higher-energy boundaries stood for a polycrystal. Ours is the lowest site's energy at 0 K, while a measurement is made hot, and averages over many sites.", "clean_boundary": {"method": "r²SCAN", "crystal": "fcc", "sigma": 5, "disorientation_deg": 36.87, "energy_J_m2": 1.458, "excess_volume_A": 0.35, "work_of_separation_J_m2": 4.14, "roomiest_hole_radius_A": 2.08, "roomiest_hole_radius_in_the_bulk_A": 1.9, "repeat_in_coincidence_cells": 1, "found_by": "A search of 3,467 trials on interatomic potentials, ranked by the learned PET-MAD, varied the grains' slide, the boundary's number of atoms and its repeat, at the crystal's composition. r²SCAN relaxed the lowest candidates, and this is the lowest of those that ended soundly, or the simplest that ties with it."}, "in_the_perfect_crystal": [{"form": "in place of Rh", "r²SCAN": {"site_without_the_guest": {"neighbours": "12 Rh at a mean 2.69 Å", "Voronoi_volume_A3": 13.7}, "guest_to_neighbours_A": {"Rh": [2.67, 2.68, 2.68, 2.68, 2.68, 2.68, 2.68, 2.68, 2.68, 2.68, 2.68, 2.68]}, "guest_Voronoi_volume_A3": 13.5, "largest_move_of_the_host_A": 0.03, "guest_Bader_charge_e": 1.55}}], "at_the_boundary": [{"form": "in place of Rh, 3.5 Å from the plane (the tightest site)", "such_places_per_nm2": 8.76, "r²SCAN": {"site_without_the_guest": {"neighbours": "12 Rh at a mean 2.68 Å", "Voronoi_volume_A3": 13.7}, "guest_to_neighbours_A": {"Rh": [2.59, 2.59, 2.65, 2.66, 2.66, 2.68, 2.7, 2.71, 2.71, 2.72, 2.72, 2.75]}, "guest_Voronoi_volume_A3": 13.6, "largest_move_of_the_host_A": 0.06, "guest_Bader_charge_e": 1.56, "segregation_energy_eV": -0.18}}, {"form": "in place of Rh, 2.3 Å from the plane", "such_places_per_nm2": 8.76, "r²SCAN": {"site_without_the_guest": {"neighbours": "11 Rh at a mean 2.67 Å", "Voronoi_volume_A3": 14.2}, "guest_to_neighbours_A": {"Rh": [2.54, 2.54, 2.65, 2.65, 2.67, 2.67, 2.69, 2.75, 2.77, 2.78, 2.78, 3.17]}, "guest_Voronoi_volume_A3": 14.2, "largest_move_of_the_host_A": 0.04, "guest_Bader_charge_e": 1.55, "segregation_energy_eV": -0.08}}, {"form": "in place of Rh, 2.9 Å from the plane", "such_places_per_nm2": 8.76, "r²SCAN": {"site_without_the_guest": {"neighbours": "12 Rh at a mean 2.69 Å", "Voronoi_volume_A3": 13.8}, "guest_to_neighbours_A": {"Rh": [2.61, 2.64, 2.66, 2.66, 2.68, 2.68, 2.68, 2.7, 2.7, 2.7, 2.71, 2.71]}, "guest_Voronoi_volume_A3": 13.6, "largest_move_of_the_host_A": 0.04, "guest_Bader_charge_e": 1.55, "segregation_energy_eV": 0.05}}, {"form": "in place of Rh, 1.8 Å from the plane", "such_places_per_nm2": 8.76, "r²SCAN": {"site_without_the_guest": {"neighbours": "10 Rh at a mean 2.64 Å", "Voronoi_volume_A3": 14.3}, "guest_to_neighbours_A": {"Rh": [2.39, 2.57, 2.63, 2.63, 2.66, 2.66, 2.66, 2.67, 2.73, 2.73]}, "guest_Voronoi_volume_A3": 14.2, "largest_move_of_the_host_A": 0.04, "guest_Bader_charge_e": 1.53, "segregation_energy_eV": 0.05}}, {"form": "in place of Rh, 1.0 Å from the plane (the roomiest site)", "such_places_per_nm2": 8.76, "r²SCAN": {"site_without_the_guest": {"neighbours": "11 Rh at a mean 2.78 Å", "Voronoi_volume_A3": 16.0}, "guest_to_neighbours_A": {"Rh": [2.67, 2.67, 2.68, 2.68, 2.73, 2.79, 2.8, 2.83, 2.83, 2.9, 3.15]}, "guest_Voronoi_volume_A3": 16.2, "largest_move_of_the_host_A": 0.05, "guest_Bader_charge_e": 1.56, "segregation_energy_eV": 0.08}}, {"form": "in place of Rh, 0.6 Å from the plane", "such_places_per_nm2": 8.76, "r²SCAN": {"site_without_the_guest": {"neighbours": "9 Rh at a mean 2.63 Å", "Voronoi_volume_A3": 14.4}, "guest_to_neighbours_A": {"Rh": [2.36, 2.57, 2.57, 2.6, 2.67, 2.67, 2.69, 2.7, 2.7]}, "guest_Voronoi_volume_A3": 14.1, "largest_move_of_the_host_A": 0.08, "guest_Bader_charge_e": 1.49, "segregation_energy_eV": 0.28}}], "lowest_form": {"segregation_energy_eV": {"r²SCAN": -0.18, "PBEsol": -0.17, "RPBE": -0.16}, "agreement": "The methods agree on the sign. In r²SCAN, PBEsol and RPBE the boundary binds the guest. They span 0.02 eV, or 11% of the largest."}, "cohesion": {"method": "The cell is parted at the weakest cut that was found for the clean boundary (others may be as weak) by 13 Å of vacuum, with a dipole correction, and relaxed. The change in the work of separation is the guest's energy on the faces less that in its lowest form at the boundary (Rice and Wang's measure), so a positive one strengthens it and a negative one embrittles it. This is ideal brittle parting, with no plasticity, and it matters only as far as the guest gathers there. r²SCAN relaxed 3 of the potential's forms on the faces.", "lab_check": "This sort passed its lab check, of the sign of a guest's effect on cohesion in metals. Most of those measurements are loose, and the size of the change is unchecked.", "with_the_guest_in_its_lowest_form_on_or_just_under_either_face": {"form": "in place of Rh, 2.2 Å beneath the outermost plane of a face", "r²SCAN": {"site_without_the_guest": {"neighbours": "12 Rh at a mean 2.67 Å", "Voronoi_volume_A3": 13.4}, "guest_to_neighbours_A": {"Rh": [2.5, 2.57, 2.57, 2.65, 2.67, 2.67, 2.69, 2.7, 2.7, 2.72, 2.72, 2.73]}, "guest_Voronoi_volume_A3": 13.2, "largest_move_of_the_host_A": 0.09, "guest_Bader_charge_e": 1.57, "change_in_work_function_eV": -0.03, "segregation_energy_eV": -0.34}, "change_in_work_of_separation_eV_per_guest": {"r²SCAN": -0.16, "PBEsol": -0.17, "RPBE": -0.16}, "at_this_coverage": {"r²SCAN": {"J_m2": -0.03, "percent_of_the_clean_work": -0.7}}, "agreement": "The methods agree on the sign. In r²SCAN, PBEsol and RPBE it lowers the work of separation of the boundary. They span 0.01 eV, or 6% of the largest."}, "with_the_guest_left_where_that_cut_finds_it": "That cut misses the guest, which stays 2.8 Å under a face."}, "structure": {"about": "The lowest form at the boundary, relaxed in r²SCAN, in Å, from the guest outwards. The boundary is normal to z.", "cell": [[7.601, 6.009, 0.0], [-7.601, 6.009, 0.0], [0.0, 0.0, 23.541]], "atoms": "Ti 0.00 0.00 0.00; Rh -1.92 0.61 1.63; Rh 1.92 0.61 1.63; Rh 0.00 2.41 1.11; Rh -1.89 -1.79 0.54; Rh 1.89 -1.79 0.54; Rh 0.00 -1.20 2.40; Rh -1.88 1.80 -0.72; Rh 1.88 1.80 -0.72; Rh 0.00 -2.38 -1.28; Rh -1.89 -0.60 -1.87; Rh 1.89 -0.60 -1.86; Rh 0.00 1.19 -2.48; Rh 0.00 -3.59 1.13; Rh -3.79 0.01 -0.09; Rh 3.79 0.01 -0.09; Rh 0.00 3.60 -1.29; Rh 0.01 -1.20 -3.68; Rh -1.90 -0.09 3.98; Rh 1.90 -0.09 3.98; Rh -1.89 2.93 2.81; Rh 1.89 2.93 2.81; Rh -1.91 -3.10 2.81; Rh 1.91 -3.10 2.81; Rh -3.78 2.40 1.13; Rh 3.78 2.40 1.13; Rh -1.90 4.20 0.54; Rh 1.90 4.20 0.54; Rh -3.78 -2.39 -1.30; Rh 3.78 -2.39 -1.30; Rh -3.80 -1.19 2.41; Rh -1.90 -4.19 -0.72; Rh 1.90 -4.19 -0.72; Rh 3.81 -1.20 2.41; Rh -3.80 1.21 -2.49; Rh 3.80 1.21 -2.49; Rh -1.89 0.59 -4.26; Rh 1.90 0.59 -4.26; Rh -1.89 -2.99 -3.11; Rh 1.90 -2.99 -3.11; Rh -1.90 3.01 -3.11; Rh 1.90 3.01 -3.11; Rh 0.00 1.82 4.39; Rh 0.00 -4.83 -2.50; Rh -3.81 -1.21 -3.71; Rh 0.00 4.87 2.44; Rh 3.81 -1.21 -3.71; Rh 0.00 2.41 -4.92; Rh 0.00 -0.59 5.67; Rh -5.69 0.61 1.62; Rh 5.70 0.60 1.62; Rh -1.90 -2.40 5.16; Rh 1.90 -2.40 5.16; Rh 0.00 -6.00 -0.09; Rh -5.69 -0.61 -1.87; Rh 5.70 -0.61 -1.87; Rh 0.00 4.80 -3.69; Rh 0.00 -4.18 4.38; Rh 3.79 1.82 4.38; Rh -3.79 1.82 4.38; Rh 0.00 -3.61 -4.89; Rh -1.89 -1.80 -5.52; Rh 0.00 0.00 -6.11; Rh 1.91 -1.80 -5.52; Rh 1.90 3.62 5.16; Rh -1.90 3.62 5.16; Rh 1.90 1.21 6.25; Rh -1.90 1.21 6.25; Rh -3.80 2.39 -4.89; Rh 3.80 2.39 -4.89; Rh -3.80 -0.59 5.66; Rh 3.80 -0.59 5.66; Rh -5.69 -0.07 3.98; Rh 5.70 -0.07 3.98; Rh -1.90 1.81 -6.61; Rh 1.90 1.81 -6.61; Rh -5.70 0.59 -4.27; Rh 5.70 0.59 -4.27; Rh -3.79 0.00 -6.12; Rh -1.90 4.21 -5.52; Rh 3.80 0.00 -6.12; Rh 1.91 4.22 -5.52; Rh 0.00 -2.99 6.87; Rh 0.00 3.02 6.88; Rh 0.00 -2.41 -7.39; Rh -1.90 -1.18 7.50; Rh 1.90 -1.18 7.50; Rh 0.00 5.42 5.66; Rh -1.90 -0.51 -7.80; Rh 1.91 -0.51 -7.80; Rh -1.90 -4.20 -6.61; Rh 1.90 -4.20 -6.61; Rh 0.00 0.61 8.08; Rh 0.00 3.60 -7.39; Rh -3.80 -2.99 6.87; Rh 3.80 -2.99 6.87; Rh 5.70 1.21 6.25; Rh -5.70 1.21 6.25; Rh -3.80 -2.41 -7.39; Rh 3.80 -2.41 -7.39; Rh -3.80 0.61 8.08; Rh 3.80 0.61 8.08; Rh -1.90 2.40 8.66; Rh 1.90 2.40 8.66; Rh 0.00 0.59 -9.37; Rh 0.00 -1.80 9.28; Rh -1.90 2.50 -8.96; Rh -5.70 -1.18 7.50; Rh 1.90 2.50 -8.96; Rh 5.70 -1.18 7.50; Rh -1.90 -3.61 8.65; Rh 1.90 -3.61 8.66; Rh -5.70 -0.51 -7.80; Rh 5.71 -0.51 -7.80; Rh 0.00 -5.40 8.08; Rh -7.60 0.00 -6.11; Rh -1.90 -3.51 -8.96; Rh 1.90 -3.51 -8.96; Rh -1.90 0.01 9.90; Rh 1.90 0.01 9.90; Rh -3.80 0.59 -9.37; Rh 3.81 0.59 -9.37; Rh -3.80 -1.80 9.28; Rh 3.80 -1.80 9.28; Rh 0.00 4.21 9.28; Rh -1.90 -1.20 -10.15; Rh 1.90 -1.20 -10.15; Rh 0.00 1.80 10.48; Rh 0.00 -5.42 -9.37; Rh 0.00 -3.00 -10.65; Rh 0.00 3.01 -10.65; Rh 0.00 -4.21 10.48; Rh -3.80 1.80 10.48; Rh 3.80 1.80 10.48; Rh -5.70 0.01 9.90; Rh 5.70 0.01 9.90; Rh -1.90 1.21 -11.23; Rh 1.90 1.21 -11.23; Rh -1.90 -2.41 11.05; Rh 1.90 -2.41 11.05; Rh -3.80 3.01 -10.65; Rh 0.00 -0.61 11.68; Rh -3.80 -3.00 -10.65; Rh -5.70 -1.20 -10.15; Rh 5.71 -1.20 -10.15; Rh -1.90 3.60 11.05; Rh 1.90 3.60 11.05; Rh -3.80 -0.61 11.68; Rh 3.80 -0.61 11.68; Rh -5.70 1.21 -11.23; Rh 5.71 1.21 -11.23; Rh 0.00 5.40 11.68"}, "run_times": ["relaxations with the learned potential PET-MAD, which propose the guest's sites, 3 runs (108 to 152 atoms): 91 to 332 s each on 16 vCPUs (AMD EPYC).", "r²SCAN relaxation, 12 runs (108 to 152 atoms): 90 to 841 s each on 8 vCPUs (AMD EPYC, Intel Xeon).", "r²SCAN single point, with a search for lower electronic states, in the DFT code, 5 runs (108 to 152 atoms): 33 to 155 s each on one H200.", "PBEsol stresses of the perfect crystal, for its lattice, in the DFT code (1 atoms): 6 s on 16 vCPUs (AMD EPYC).", "PBEsol single point, with a search for lower electronic states, in the DFT code, 2 runs (108 atoms): 144 to 244 s each on 8 vCPUs (AMD EPYC).", "RPBE stresses of the perfect crystal, for its lattice, in the DFT code (1 atoms): 5 s on 16 vCPUs (AMD EPYC).", "RPBE single point, with a search for lower electronic states, in the DFT code, 2 runs (108 atoms): 247 to 356 s each on 8 vCPUs (AMD EPYC).", "r²SCAN single point, with a search for lower electronic states, in the DFT code, 7 runs (152 atoms): 1,291 to 3,318 s each on 16 vCPUs (AMD EPYC, Intel Xeon).", "PBEsol single point, with a search for lower electronic states, in the DFT code, 2 runs (152 atoms): 404 to 635 s each on 16 vCPUs (AMD EPYC).", "RPBE single point, with a search for lower electronic states, in the DFT code, 2 runs (152 atoms): 365 to 619 s each on 16 vCPUs (AMD EPYC).", "r²SCAN relaxation, 2 runs (152 atoms): 291 to 449 s each on 16 vCPUs (AMD EPYC).", "r²SCAN relaxation, 3 runs (152 atoms): 19 to 20 s each on one H200.", "PBEsol single point, with a search for lower electronic states, in the DFT code, 3 runs (152 atoms): 33 to 39 s each on one H200.", "RPBE single point, with a search for lower electronic states, in the DFT code, 3 runs (152 atoms): 33 to 37 s each on one H200."]}